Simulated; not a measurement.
{"material": "Pm-3m KNiF₃(100) on P-4m2 AlInP₂(001) [zincblende (100)]", "family": "junctions of semiconductors and insulators", "design": {"substrate": "AlInP2", "film": "KNiF3", "fit": 1}, "method": "One abrupt interface between two stoichiometric slabs in vacuum, at 0 K, with the film strained to the substrate. Indices are on the axes of each space group's standard setting. Each crystal was relaxed beforehand in r²SCAN+rVV10 in VASP. The learned potential PET-MAD ranked its faces and endings, and with D3 chose the arrangement, and but for magnetic metals and some other magnets set the film's thinning and inner displacements and each slab's far face, which DFT holds as they are. r²SCAN+rVV10 in our DFT code (PAW, 480 eV, dipole correction) relaxed up to 6 Å on each side of the interface, and the same atoms of each slab alone, for up to three pairs of endings. The values are those of the pair with the highest work of separation less the cost of its two cuts, which is the potential's less what the bare slabs gain in DFT. Band edges are those of the unstrained bulk crystals in HSE06, plus any spin–orbit shift from r²SCAN in VASP, lined up by the atoms' potentials in each slab's middle, and followed to the interface along any field there.", "check_against_measurements": {"summary": "The valence offsets were compared with published measurements on 103 pairs, whatever face was measured, and the conduction offsets on 40, many of them derived from measured gaps. They were 0.91 and 0.93 eV off (root mean square). Half of the valence offsets were within 0.38 eV, but 19 missed by over 1 eV, and the worst by 3.9 eV. Sorted afterwards, those with a face that is said to be made neutral by a partly filled plane, or with a warning of a field, did no better than predicting no change, and those with a gap of over 6 eV were about 1.2 eV off. The work and the dipole are unchecked. About a fifth of the library was added after this comparison: most of its magnets, ordered alloys and semimetals, every crystal of over 24 atoms, and those with Pr, Nd or a noble gas.", "properties": {"valence offset": {"bar": "missed, with a mean error in a change of 0.92 eV, against a bar of 0.35 and 1.76 for predicting no change", "least_change_taken_as_resolved": "0.95 eV"}, "conduction offset": {"bar": "missed, with a mean error in a change of 0.70 eV, against a bar of 0.35 and 1.42 for predicting no change", "least_change_taken_as_resolved": "0.95 eV"}}}, "warnings": ["HSE06 can miss a magnet's gap by over 1 eV. It makes those of iron(III)'s and chromium(III)'s oxides too wide, and those of manganese(II)'s compounds too narrow.", "Under this face, AlInP₂'s ordered cell has planes with unlike shares of In and Al, where a random alloy's are alike. So its bare levels and the values belong to this ordering and ending, and needn't be the alloy's.", "AlInP₂ is a small ordered cell, which stands for a crystal whose mixed atoms are usually disordered. Its gap and band edges may differ from a random one's by a few tenths of an eV.", "Nothing tests how far the two crystals would react in time, or whether this interface could be grown. Other faces, endings or oxygen contents can give very different values."], "caution": "Some of these results are doubtful; see the notes after them.", "substrate": {"formula": "AlInP2", "space_group": "P-4m2", "lattice_lengths_A": [4.0, 4.0, 5.688], "face": "(001)", "cells_in_the_ending": 2, "outer_planes_before_relaxing": "In, P₂ at 1.5 Å, Al₂ at 2.8 Å", "on_the_relaxed_bare_face": "each element's outermost atom lies at a depth of 0.0 Å for In, 0.4 Å for P and 1.7 Å for Al", "hse06_gap_eV": 2.19, "r2scan_rvv10_gap_without_spin_orbit_coupling_eV": 1.84, "spin_orbit_coupling_included": true, "bare_ionisation_energy_eV": 5.23, "bare_electron_affinity_eV": 3.05}, "film": {"formula": "KNiF3", "space_group": "Pm-3m", "lattice_lengths_A": [3.974, 3.974, 3.974], "face": "(100)", "cells_in_the_ending": 1, "outer_planes_before_relaxing": "Ni₂F₄, K₂F₂ at 2.0 Å", "on_the_relaxed_bare_face": "each element's outermost atom lies at a depth of 0.0 Å for F, 0.1 Å for Ni and 1.9 Å for K", "space_group_note": "The group is that without the spins. The cell was relaxed in a magnetic order of lower symmetry.", "note": "The lattice lengths are the unstrained crystal's, and the bare levels the strained film's.", "hse06_gap_eV": 6.24, "r2scan_rvv10_gap_without_spin_orbit_coupling_eV": 3.26, "spin_orbit_coupling_included": false, "bare_ionisation_energy_eV": 7.9, "bare_electron_affinity_eV": 1.66}, "fit": "1 cell of KNiF₃(100) on 2 of AlInP₂(001), with [01-1] along [110], in 32.0 Å² and 82 atoms; the film is strained by +0.7% and +0.7% in the plane and −0.1% along its normal", "values": {"valence_offset_eV": -1.82, "conduction_offset_eV": 2.23, "work_of_separation_J_per_m2": 1.1, "shortest_distance_across_A": 2.16, "interface_dipole_eV": 0.84, "alignment": "straddling (type I), with the lower conduction edge in AlInP₂ and the higher valence edge in AlInP₂"}, "standard_errors": {}, "definitions": {"valence_offset_eV": "The film's valence edge less the substrate's.", "conduction_offset_eV": "The film's conduction edge less the substrate's.", "work_of_separation_J_per_m2": "The energy to part the interface into two relaxed slabs, with the film still strained.", "shortest_distance_across_A": "The shortest distance between an atom of the substrate and one of the film.", "interface_dipole_eV": "How far joining raises the film's levels against the substrate's, from where a common vacuum level puts them."}, "search": ["the learned potential PET-MAD, with D3's dispersion, relaxed 32 placings of 2 pairs of endings, and has a work of separation of 0.76 J/m² for this one", "AlInP₂(001) is made neutral by a partly filled outer plane, and ends, before relaxing and in 2 cells of its face, in In, P₂ at 1.5 Å, Al₂ at 2.8 Å", "KNiF₃ ends, before relaxing and in one cell of its face, in Ni₂F₄, K₂F₂ at 2.0 Å", "AlInP₂'s indices are on its ordered cell's axes, and its (001) is the (100) face of its parent zincblende", "the potential has no spin, and was given Mg in place of Ni"], "other_endings": ["in the same DFT with KNiF₃ ending in K₂F₂, Ni₂F₄ at 2.0 Å, which ranks 0.62 J/m² behind: valence offset −2.90 eV, conduction offset +1.15 eV, dipole −1.76 eV and work of separation 0.49 J/m², with a bare ionisation energy of 6.37 eV for KNiF₃ and F–In nearest across (its joined cell's furthest atom, of In, moved 0.97 Å)"], "bonding": "shortest distance across 2.16 Å (F–In, the film's atom first); contacts within 1.17 times their covalent radii and 0.7 Å of both atoms' shortest: F–In 3.1 per nm² at 2.16 Å, Ni–P 6.3 per nm² at 2.60 Å", "magnetism": ["bulk KNiF₃ is antiferromagnetic, with 1.7 µB on Ni, which came lowest from 4 collinear starts in VASP's r²SCAN before it was relaxed, by 38 meV for each magnetic atom; longer and non-collinear orders weren't tried, and the real crystal's may differ", "in our DFT code's spheres, which differ from VASP's, its magnetic atoms nearest the interface have 1.6 µB on Ni, against 1.7 µB on Ni at the bare face; inside the slab they have 1.7 µB on Ni", "KNiF₃'s cells are counted as magnetic ones, and its slab's moments needn't cancel", "with spins started as in the bulk, the joined cell has 0.0 µB, and its parts 0.0"], "moments_of_the_structures_atoms_bohr_magnetons": [0.0, -0.0, -0.0, 0.0, 0.0, -0.0, 0.0, 0.0, 0.0, -0.0, -0.0, -0.0, 0.0, -0.0, 0.0, -0.0, 0.0, -0.0, -0.0, 0.0, -0.0, -0.0, 0.0, -0.0, 0.0, -0.0, -0.0, 0.0, -0.0, -0.03, 0.03, 0.0, 0.0, 0.04, 0.0, -0.04, 1.67, -0.0, 0.0, -1.67, 0.0, -0.0, -0.0, 0.0, -0.0, -0.0, 1.67, -0.0, -0.0, -1.67, 0.0, 0.0, -0.0, 0.0, -0.0, -0.0, 1.68, -0.0, -0.0, -1.68, 0.0, 0.0, 0.0, 0.0, -0.0, -0.0, 1.68, -0.0, -0.0, -1.68, 0.0, 0.0, -0.0, 0.0, -0.0, -0.0, 1.62, -0.0, 0.0, -1.62, 0.0, 0.0], "structure": {"cell_A": [[4.0, 4.0, 0.0], [-4.0, 4.0, 0.0], [0.0, 0.0, 53.76]], "symbols": "In P P Al Al P P In In P P Al Al P P In In P P Al Al P P In In P P Al Al P P In K F K F Ni F F Ni F F K F K F Ni F F Ni F F K F K F Ni F F Ni F F K F K F Ni F F Ni F F K F K F Ni F F Ni F F", "substrate_atoms": 32, "positions_from_the_learned_potential_A": [[-0.0, 0.01, 6.52], [-0.0, 5.65, 6.82], [-0.0, 2.36, 6.82], [2.0, 2.0, 8.19], [2.0, 6.0, 8.18], [2.02, 4.0, 9.5], [-2.02, 4.0, 9.5], [0.0, 0.0, 11.05], [0.0, 4.0, 11.05], [-0.0, 6.0, 12.6], [0.0, 2.0, 12.6], [2.0, 2.0, 13.89], [2.0, 6.0, 13.89], [2.0, 4.0, 15.19], [-2.0, 4.0, 15.19], [0.0, 0.0, 16.74], [0.0, 4.0, 16.74], [-0.0, 6.0, 18.29], [0.0, 2.0, 18.29], [2.0, 2.0, 19.58], [2.0, 6.0, 19.58], [2.0, 4.0, 20.87], [-2.0, 4.0, 20.87], [0.0, 8.0, 22.46], [-0.0, 4.0, 22.4], [-0.0, 5.96, 23.97], [-0.0, 2.03, 23.97], [-2.0, 5.99, 25.29], [2.0, 6.0, 25.29], [2.35, 3.99, 26.62], [-2.35, 3.99, 26.61], [-0.0, 3.99, 27.03], [0.01, 1.98, 47.14], [-2.0, 3.98, 47.24], [0.01, 5.98, 47.14], [2.0, 3.98, 47.24], [-1.99, 3.98, 45.27], [2.0, 5.98, 45.25], [0.01, 3.98, 45.25], [2.0, 3.98, 45.27], [-1.99, 5.98, 45.25], [0.01, 7.98, 45.25], [0.0, 5.98, 43.27], [2.01, 3.98, 43.29], [0.0, 1.98, 43.27], [-1.99, 3.98, 43.29], [2.01, 3.98, 41.32], [-1.99, 5.98, 41.32], [0.01, 7.98, 41.32], [-1.99, 3.98, 41.32], [2.01, 5.98, 41.32], [0.01, 3.98, 41.32], [0.01, 1.98, 39.34], [-1.99, 3.98, 39.34], [0.01, 5.98, 39.34], [2.01, 3.98, 39.34], [-1.99, 3.98, 37.35], [2.01, 5.98, 37.35], [0.01, 3.98, 37.35], [2.01, 3.98, 37.35], [-1.99, 5.98, 37.35], [0.01, 7.98, 37.35], [0.01, 5.98, 35.37], [2.01, 3.98, 35.37], [0.01, 1.98, 35.37], [-1.99, 3.98, 35.37], [2.0, 3.98, 33.4], [-2.0, 5.98, 33.39], [0.01, 7.98, 33.35], [-1.99, 3.98, 33.4], [2.0, 5.98, 33.39], [0.0, 3.98, 33.43], [0.01, 1.99, 31.42], [-1.89, 3.98, 31.42], [0.0, 5.97, 31.43], [1.9, 3.98, 31.42], [-2.1, 3.99, 29.48], [2.0, 5.99, 29.46], [0.0, 3.98, 29.24], [2.1, 3.99, 29.48], [-2.0, 5.98, 29.46], [0.0, 7.98, 29.65]], "relaxed_positions_A": [[-0.0, 0.01, 6.52], [-0.0, 5.65, 6.82], [-0.0, 2.36, 6.82], [2.0, 2.0, 8.19], [2.0, 6.0, 8.18], [2.02, 4.0, 9.5], [-2.02, 4.0, 9.5], [0.0, 0.0, 11.05], [0.0, 4.0, 11.05], [0.0, 6.0, 12.6], [0.0, 2.0, 12.6], [2.0, 2.0, 13.89], [2.0, 6.0, 13.89], [2.0, 4.0, 15.19], [-2.0, 4.0, 15.19], [0.0, 0.0, 16.74], [0.0, 4.0, 16.74], [0.0, 6.0, 18.29], [0.0, 2.0, 18.29], [2.0, 2.0, 19.58], [2.0, 6.0, 19.58], [2.0, 4.0, 20.87], [-2.0, 4.0, 20.87], [0.0, 8.0, 22.47], [0.0, 4.0, 22.43], [0.0, 5.97, 24.02], [0.0, 2.02, 24.02], [-2.0, 5.99, 25.36], [2.0, 5.99, 25.36], [2.36, 3.99, 26.72], [-2.36, 3.99, 26.72], [0.0, 3.99, 27.13], [0.0, 1.98, 47.06], [-2.0, 3.98, 47.16], [0.01, 5.98, 47.07], [2.0, 3.98, 47.16], [-2.0, 3.98, 45.19], [2.0, 5.98, 45.17], [0.0, 3.98, 45.18], [2.0, 3.98, 45.19], [-2.0, 5.98, 45.18], [0.0, 7.98, 45.17], [0.0, 5.98, 43.2], [2.0, 3.98, 43.21], [0.0, 1.98, 43.2], [-2.0, 3.98, 43.21], [2.0, 3.98, 41.24], [-2.0, 5.98, 41.24], [0.0, 7.98, 41.24], [-2.0, 3.98, 41.24], [2.0, 5.98, 41.24], [0.0, 3.98, 41.24], [0.0, 1.98, 39.26], [-2.0, 3.98, 39.26], [0.0, 5.98, 39.26], [2.0, 3.98, 39.26], [-2.0, 3.98, 37.27], [2.0, 5.98, 37.27], [0.0, 3.98, 37.27], [2.0, 3.98, 37.27], [-2.0, 5.98, 37.27], [0.0, 7.98, 37.27], [0.0, 5.98, 35.29], [2.0, 3.98, 35.29], [0.0, 1.98, 35.29], [-2.0, 3.98, 35.29], [2.0, 3.98, 33.3], [-2.0, 5.98, 33.32], [0.0, 7.98, 33.29], [-1.99, 3.98, 33.3], [2.0, 5.98, 33.32], [0.0, 3.98, 33.35], [0.0, 2.0, 31.35], [-1.92, 3.99, 31.31], [0.0, 5.97, 31.35], [1.93, 3.98, 31.31], [-2.1, 3.99, 29.31], [2.0, 5.99, 29.37], [0.0, 3.98, 29.29], [2.1, 3.99, 29.31], [-2.0, 5.99, 29.37], [0.0, 7.99, 29.6]], "largest_force_eV_per_A": 0.071}, "notes_on_the_results": {"known_limit": "Our DFT code often warns that a k-mesh, which is shifted off Γ, lacks the crystal's symmetry. For 107 bulk crystals with that warning, the HSE06 gaps were within 0.1 eV of VASP's. Its effect on the slabs is untested. ", "warnings": ["AlInP₂'s bare levels, and so the dipole, are those of its partly filled plane, and may be far from a real surface's. So may the line-up, where the crystals hardly bond."]}, "run_times": ["structure search with the learned potential PET-MAD and D3 (82 atoms): 265 s on 16 vCPUs (AMD EPYC).", "r²SCAN+rVV10 potentials and edges of a bulk crystal in our DFT code, 2 runs (4 to 10 atoms): 5 to 12 s each on 16 vCPUs (AMD EPYC, Intel Xeon).", "HSE06 band edges of a bulk crystal in our DFT code, 2 runs (4 to 10 atoms): 7 to 20 s each on 16 vCPUs (AMD EPYC).", "r²SCAN+rVV10 relaxation of a slab in our DFT code, 5 runs (32 to 82 atoms): 44 to 1,103 s each on 16 vCPUs (AMD EPYC, Intel Xeon).", "r²SCAN+rVV10 single point of a slab in our DFT code, 5 runs (32 to 82 atoms): 18 to 531 s each on 16 vCPUs (AMD EPYC, Intel Xeon)."]}